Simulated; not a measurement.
{"material": "I-42d SiO₂(100) on Pnma CuSbS₂(100)", "family": "junctions of semiconductors and insulators", "design": {"substrate": "CuSbS2", "film": "SiO2 I-42d", "fit": 1}, "method": "One abrupt interface between two stoichiometric slabs in vacuum, at 0 K, with the film strained to the substrate. Indices are on the axes of each space group's standard setting. Each crystal was relaxed beforehand in r²SCAN+rVV10 in VASP. The learned potential PET-MAD ranked its faces and endings, and with D3 chose the arrangement, and but for magnetic metals and some other magnets set the film's thinning and inner displacements and each slab's far face, which DFT holds as they are. r²SCAN+rVV10 in our DFT code (PAW, 480 eV, dipole correction) relaxed up to 6 Å on each side of the interface, and the same atoms of each slab alone, for up to three pairs of endings. The values are those of the pair with the highest work of separation less the cost of its two cuts, which is the potential's less what the bare slabs gain in DFT. That pair's bare film is then compared, by its shape, with a table, made once beforehand, of the substrates that this library's calculations relaxed for the same cut of its face. Here the most like of them lies clearly above the lowest in a cell that tiles this one, of those with no more paired anions. So the film is also started from that lowest slab, strained to fit, and relaxed and run in the same way as the search's. It ends 1.10 J/m² lower, so the work of separation, the film's bare levels and the dipole are that film's. The field that carries the film's band edges to the interface in the joined cell is still fitted with the search's own film. Band edges are those of the unstrained bulk crystals in HSE06, plus any spin–orbit shift, lined up by the atoms' potentials in each slab's middle, and followed to the interface along any field there. The spin–orbit shifts of CuSbS₂ are from r²SCAN in VASP. For CuSbS₂, VASP's first run ended with a residual of over 0.02 in its density, so the shifts are a second's, which left the kinetic energy's density unmixed.", "check_against_measurements": {"summary": "The valence offsets were compared with published measurements on 103 pairs, whatever face was measured, and the conduction offsets on 40, many of them derived from measured gaps. They were 0.91 and 0.93 eV off (root mean square). Half of the valence offsets were within 0.38 eV, but 19 missed by over 1 eV, and the worst by 3.9 eV. Sorted afterwards, those with a face that is said to be made neutral by a partly filled plane, or with a warning of a field, did no better than predicting no change, and those with a gap of over 6 eV were about 1.2 eV off. The work and the dipole are unchecked. About a fifth of the library was added after this comparison: most of its magnets, ordered alloys and semimetals, every crystal of over 24 atoms, and those with Pr, Nd or a noble gas.", "properties": {"valence offset": {"bar": "missed, with a mean error in a change of 0.92 eV, against a bar of 0.35 and 1.76 for predicting no change", "least_change_taken_as_resolved": "0.95 eV"}, "conduction offset": {"bar": "missed, with a mean error in a change of 0.70 eV, against a bar of 0.35 and 1.42 for predicting no change", "least_change_taken_as_resolved": "0.95 eV"}}}, "known_limit": "Our DFT code often warns that a k-mesh, which is shifted off Γ, lacks the crystal's symmetry. For 107 bulk crystals with that warning, the HSE06 gaps were within 0.1 eV of VASP's. Its effect on the slabs is untested.", "warnings": ["Nothing tests how far the two crystals would react in time, or whether this interface could be grown. Other faces, endings or oxygen contents can give very different values."], "caution": "Some of these results are doubtful; see the notes after them.", "substrate": {"formula": "CuSbS2", "space_group": "Pnma", "lattice_lengths_A": [6.042, 3.769, 14.415], "face": "(100)", "cells_in_the_ending": 1, "outer_planes_before_relaxing": "S₂, Cu₂Sb₂ at 0.8 Å, S₂ at 1.5 Å", "on_the_relaxed_bare_face": "each element's outermost atom lies at a depth of 0.0 Å for S, 0.4 Å for Sb and 1.1 Å for Cu", "hse06_gap_eV": 1.6, "r2scan_rvv10_gap_without_spin_orbit_coupling_eV": 1.0, "spin_orbit_coupling_included": true, "bare_ionisation_energy_eV": 5.51, "bare_electron_affinity_eV": 3.91}, "film": {"formula": "SiO2", "space_group": "I-42d", "lattice_lengths_A": [4.886, 4.886, 7.298], "face": "(100)", "cells_in_the_ending": 1, "outer_planes_before_relaxing": "O, O at 0.7 Å, Si₂ at 1.2 Å, O at 1.7 Å (the cut goes through a plane of O₂, and leaves it partly filled, with O)", "on_the_relaxed_bare_face": "each element's outermost atom lies at a depth of 0.0 Å for O and 1.2 Å for Si", "note": "The lattice lengths are the unstrained crystal's, and the bare levels the strained film's.", "hse06_gap_eV": 7.83, "r2scan_rvv10_gap_without_spin_orbit_coupling_eV": 6.53, "spin_orbit_coupling_included": false, "bare_ionisation_energy_eV": 9.9, "bare_electron_affinity_eV": 2.07}, "fit": "3 cells of SiO₂(100) on 2 of CuSbS₂(100), with [001] along [010], in 108.7 Å² and 272 atoms; the film is strained by +3.3% and −1.7% in the plane and −1.7% along its normal", "values": {"valence_offset_eV": null, "conduction_offset_eV": null, "work_of_separation_J_per_m2": null, "shortest_distance_across_A": 1.67, "interface_dipole_eV": null, "alignment": null}, "standard_errors": {}, "definitions": {"valence_offset_eV": "The film's valence edge less the substrate's.", "conduction_offset_eV": "The film's conduction edge less the substrate's.", "work_of_separation_J_per_m2": "The energy to part the interface into two relaxed slabs, with the film still strained.", "shortest_distance_across_A": "The shortest distance between an atom of the substrate and one of the film.", "interface_dipole_eV": "How far joining raises the film's levels against the substrate's, from where a common vacuum level puts them."}, "search": ["CuSbS₂ ends, before relaxing and in one cell of its face, in S₂, Cu₂Sb₂ at 0.8 Å, S₂ at 1.5 Å", "SiO₂ ends, before relaxing and in one cell of its face, in O, O at 0.7 Å, Si₂ at 1.2 Å, O at 1.7 Å (the cut goes through a plane of O₂, and leaves it partly filled, with O)"], "other_endings": [], "bonding": "shortest distance across 1.67 Å (O–S, the film's atom first); contacts within 1.17 times their covalent radii and 0.7 Å of both atoms' shortest: O–S 0.9 per nm² at 1.67 Å, O–Sb 1.8 per nm² at 1.96–2.04 Å, Si–S 1.8 per nm² at 2.12–2.14 Å, Si–Cu 0.9 per nm² at 2.32 Å", "structure": {"cell_A": [[7.538, 0.0, 0.0], [0.0, 14.415, 0.0], [0.0, 0.0, 57.6]], "symbols": "S S Sb Cu Cu Sb S S S S Sb Cu Cu Sb S S S S Sb Cu Cu Sb S S S S Sb Cu Cu Sb S S S S Sb Cu Cu Sb S S S S Sb Cu Cu Sb S S S S Sb Cu Cu Sb S S S S Sb Cu Cu Sb S S S S Sb Cu Cu Sb S S S S Sb Cu Cu Sb S S S S Sb Cu Cu Sb S S S S Sb Cu Cu Sb S S S S Sb Cu Cu Sb S S S S Sb Cu Cu Sb S S S S Sb Cu Cu Sb S S S S Sb Cu Cu Sb S S O O Si Si O O O O Si Si O O O O Si Si O O O O Si Si O O O O Si Si O O O O Si Si O O O O Si Si O O O O Si Si O O O O Si Si O O O O Si Si O O O O Si Si O O O O Si Si O O O O Si Si O O O O Si Si O O O O Si Si O O O O Si Si O O O O Si Si O O O O Si Si O O O O Si Si O O O O Si Si O O O O Si Si O O O O Si Si O O O O Si Si O O O O Si Si O O", "substrate_atoms": 128, "positions_from_the_learned_potential_A": [[2.82, 13.34, 7.67], [0.95, 9.99, 7.28], [2.83, 8.41, 7.93], [0.94, 11.96, 8.34], [2.83, 4.34, 8.95], [0.88, 0.81, 7.58], [2.81, 2.14, 8.91], [0.94, 5.57, 8.93], [2.83, 8.68, 10.36], [0.94, 11.87, 10.58], [2.82, 13.53, 11.07], [0.95, 9.68, 11.21], [2.83, 2.49, 11.18], [0.94, 6.26, 11.27], [2.82, 4.63, 11.97], [0.94, 1.43, 11.97], [2.83, 13.01, 13.47], [0.94, 9.78, 13.47], [2.83, 8.12, 14.08], [0.94, 11.93, 14.22], [2.83, 4.72, 14.23], [0.94, 0.92, 14.37], [2.83, 2.57, 14.98], [0.94, 5.81, 14.98], [2.83, 8.61, 16.49], [0.94, 11.84, 16.49], [2.83, 13.5, 17.11], [0.94, 9.69, 17.24], [2.83, 2.48, 17.25], [0.94, 6.29, 17.39], [2.83, 4.64, 18.0], [0.94, 1.4, 18.0], [2.83, 13.01, 19.51], [0.94, 9.78, 19.52], [2.83, 8.12, 20.13], [0.94, 11.93, 20.26], [2.83, 4.72, 20.27], [0.94, 0.92, 20.41], [2.83, 2.57, 21.02], [0.94, 5.81, 21.03], [2.83, 8.61, 22.53], [0.94, 11.84, 22.54], [2.83, 13.5, 23.15], [0.94, 9.69, 23.28], [2.83, 2.48, 23.29], [0.94, 6.29, 23.43], [2.83, 4.64, 24.04], [0.94, 1.4, 24.05], [2.8, 13.05, 25.56], [0.98, 9.83, 25.54], [2.77, 8.07, 26.2], [0.94, 11.96, 26.36], [2.93, 4.78, 26.3], [0.91, 0.94, 26.48], [2.83, 2.59, 26.9], [1.05, 5.7, 27.17], [2.81, 8.55, 28.6], [0.54, 11.57, 28.57], [2.27, 11.79, 30.28], [0.93, 9.33, 29.71], [3.55, 3.1, 28.9], [1.46, 6.05, 29.59], [3.61, 4.93, 30.1], [1.49, 14.22, 30.55], [6.59, 13.34, 7.67], [4.72, 9.99, 7.28], [6.6, 8.41, 7.93], [4.71, 11.96, 8.34], [6.6, 4.34, 8.95], [4.65, 0.81, 7.58], [6.57, 2.14, 8.91], [4.71, 5.57, 8.93], [6.6, 8.68, 10.36], [4.71, 11.87, 10.58], [6.59, 13.53, 11.07], [4.72, 9.68, 11.21], [6.6, 2.49, 11.18], [4.71, 6.26, 11.27], [6.59, 4.63, 11.97], [4.71, 1.43, 11.97], [6.6, 13.01, 13.47], [4.71, 9.78, 13.47], [6.6, 8.12, 14.08], [4.71, 11.93, 14.22], [6.6, 4.72, 14.23], [4.71, 0.92, 14.37], [6.6, 2.57, 14.98], [4.71, 5.81, 14.98], [6.6, 8.61, 16.49], [4.71, 11.84, 16.49], [6.6, 13.5, 17.11], [4.71, 9.69, 17.24], [6.6, 2.48, 17.25], [4.71, 6.29, 17.39], [6.6, 4.64, 18.0], [4.71, 1.4, 18.0], [6.6, 13.01, 19.51], [4.71, 9.78, 19.52], [6.6, 8.12, 20.13], [4.71, 11.93, 20.26], [6.6, 4.72, 20.27], [4.71, 0.92, 20.41], [6.6, 2.57, 21.02], [4.71, 5.81, 21.03], [6.6, 8.61, 22.53], [4.71, 11.84, 22.54], [6.6, 13.5, 23.15], [4.71, 9.69, 23.28], [6.6, 2.48, 23.29], [4.71, 6.29, 23.43], [6.6, 4.64, 24.04], [4.71, 1.4, 24.05], [6.56, 12.98, 25.58], [4.7, 9.72, 25.54], [6.64, 8.15, 26.07], [4.66, 11.88, 26.2], [6.64, 4.83, 26.33], [4.67, 0.89, 26.43], [6.59, 2.62, 26.99], [4.75, 6.02, 26.9], [6.54, 8.62, 28.49], [4.24, 12.0, 28.5], [6.18, 13.44, 29.3], [4.67, 9.84, 28.61], [6.6, 2.77, 29.22], [5.64, 6.21, 29.29], [0.72, 3.62, 30.4], [4.86, 1.59, 29.85], [1.19, 3.81, 50.32], [3.12, 0.9, 49.58], [1.98, 14.1, 49.22], [3.68, 2.01, 48.64], [3.07, 3.42, 48.39], [5.07, 1.73, 47.94], [1.27, 0.43, 47.92], [6.82, 3.58, 47.23], [5.98, 2.34, 46.69], [0.3, 4.74, 46.73], [6.95, 1.16, 46.18], [1.21, 4.16, 45.52], [4.95, 2.79, 45.54], [3.08, 1.08, 44.84], [2.15, 4.68, 44.31], [4.03, 2.28, 44.31], [3.09, 3.48, 43.78], [4.97, 1.75, 43.11], [1.21, 0.41, 43.11], [6.85, 3.48, 42.44], [5.91, 2.28, 41.91], [0.26, 14.29, 41.91], [6.86, 1.08, 41.38], [1.2, 4.15, 40.71], [4.97, 2.81, 40.71], [3.08, 1.08, 40.04], [2.15, 4.68, 39.51], [4.03, 2.28, 39.51], [3.09, 3.48, 38.98], [4.97, 1.75, 38.31], [1.21, 0.41, 38.31], [6.85, 3.48, 37.64], [5.91, 2.28, 37.11], [0.26, 14.29, 37.11], [6.85, 1.08, 36.56], [1.17, 4.16, 35.87], [4.95, 2.9, 35.98], [3.05, 1.06, 35.61], [2.1, 4.53, 34.6], [3.98, 2.19, 34.93], [3.07, 3.29, 34.21], [4.94, 1.42, 33.88], [1.43, 0.59, 33.59], [6.36, 3.39, 32.83], [5.7, 1.94, 32.57], [0.52, 14.35, 32.44], [6.87, 0.97, 32.09], [4.51, 1.88, 31.45], [1.19, 8.61, 50.32], [3.12, 5.7, 49.58], [1.98, 4.49, 49.22], [3.68, 6.81, 48.64], [3.07, 8.23, 48.39], [5.07, 6.53, 47.94], [1.27, 5.23, 47.92], [6.82, 8.39, 47.23], [5.98, 7.14, 46.69], [0.3, 9.54, 46.73], [6.95, 5.97, 46.18], [1.21, 8.96, 45.52], [4.95, 7.6, 45.54], [3.08, 5.88, 44.84], [2.15, 9.49, 44.31], [4.03, 7.08, 44.31], [3.09, 8.29, 43.78], [4.97, 6.55, 43.11], [1.21, 5.21, 43.11], [6.85, 8.29, 42.44], [5.91, 7.08, 41.91], [0.26, 4.68, 41.91], [6.86, 5.88, 41.38], [1.2, 8.96, 40.71], [4.97, 7.61, 40.71], [3.08, 5.88, 40.04], [2.15, 9.49, 39.51], [4.03, 7.08, 39.51], [3.09, 8.29, 38.98], [4.97, 6.55, 38.31], [1.21, 5.21, 38.31], [6.85, 8.29, 37.64], [5.91, 7.08, 37.11], [0.26, 4.68, 37.11], [6.87, 5.89, 36.58], [1.18, 9.09, 35.82], [4.92, 7.5, 35.89], [3.02, 5.79, 34.95], [2.12, 9.52, 34.57], [3.99, 7.06, 34.64], [3.04, 8.26, 34.18], [4.96, 6.7, 33.4], [1.14, 4.73, 33.3], [6.97, 8.28, 32.63], [5.93, 7.13, 32.21], [7.5, 4.4, 32.26], [6.8, 5.79, 31.86], [5.16, 7.46, 30.82], [1.19, 13.42, 50.32], [3.12, 10.51, 49.58], [1.98, 9.29, 49.22], [3.68, 11.62, 48.64], [3.07, 13.03, 48.39], [5.07, 11.34, 47.94], [1.27, 10.04, 47.92], [6.82, 13.19, 47.23], [5.98, 11.95, 46.69], [0.3, 14.35, 46.73], [6.95, 10.77, 46.18], [1.21, 13.77, 45.52], [4.95, 12.4, 45.54], [3.08, 10.69, 44.84], [2.15, 14.29, 44.31], [4.03, 11.89, 44.31], [3.09, 13.09, 43.78], [4.97, 11.36, 43.11], [1.21, 10.02, 43.11], [6.85, 13.09, 42.44], [5.91, 11.89, 41.91], [0.26, 9.49, 41.91], [6.86, 10.69, 41.38], [1.2, 13.76, 40.71], [4.97, 12.42, 40.71], [3.08, 10.69, 40.04], [2.15, 14.29, 39.51], [4.03, 11.89, 39.51], [3.09, 13.09, 38.98], [4.97, 11.36, 38.31], [1.21, 10.02, 38.31], [6.85, 13.09, 37.64], [5.91, 11.89, 37.11], [0.26, 9.49, 37.11], [6.84, 10.68, 36.59], [1.15, 13.71, 35.89], [4.99, 12.4, 35.89], [3.14, 10.71, 35.0], [2.2, 14.33, 34.85], [4.08, 11.96, 34.63], [3.13, 13.19, 34.22], [5.05, 11.68, 33.37], [1.29, 9.95, 33.25], [7.42, 12.96, 32.98], [6.21, 12.06, 32.33], [0.36, 9.47, 31.97], [6.84, 10.71, 31.73], [5.59, 12.93, 31.1]], "relaxed_positions_A": [[2.82, 13.34, 7.67], [0.95, 9.99, 7.28], [2.83, 8.41, 7.93], [0.94, 11.96, 8.34], [2.83, 4.34, 8.95], [0.88, 0.81, 7.58], [2.81, 2.14, 8.91], [0.94, 5.57, 8.93], [2.83, 8.68, 10.36], [0.94, 11.87, 10.58], [2.82, 13.53, 11.07], [0.95, 9.68, 11.21], [2.83, 2.49, 11.18], [0.94, 6.26, 11.27], [2.82, 4.63, 11.97], [0.94, 1.43, 11.97], [2.83, 13.01, 13.47], [0.94, 9.78, 13.47], [2.83, 8.12, 14.08], [0.94, 11.93, 14.22], [2.83, 4.72, 14.23], [0.94, 0.92, 14.37], [2.83, 2.57, 14.98], [0.94, 5.81, 14.98], [2.83, 8.61, 16.49], [0.94, 11.84, 16.49], [2.83, 13.5, 17.11], [0.94, 9.69, 17.24], [2.83, 2.48, 17.25], [0.94, 6.29, 17.39], [2.83, 4.64, 18.0], [0.94, 1.4, 18.0], [2.83, 13.01, 19.51], [0.94, 9.78, 19.52], [2.83, 8.12, 20.13], [0.94, 11.93, 20.26], [2.83, 4.72, 20.27], [0.94, 0.92, 20.41], [2.83, 2.57, 21.02], [0.94, 5.81, 21.03], [2.83, 8.61, 22.53], [0.94, 11.84, 22.54], [2.83, 13.5, 23.15], [0.94, 9.69, 23.28], [2.83, 2.48, 23.29], [0.94, 6.29, 23.43], [2.83, 4.64, 24.04], [0.94, 1.4, 24.05], [2.79, 13.04, 25.56], [0.97, 9.83, 25.55], [2.76, 8.08, 26.22], [0.92, 11.96, 26.36], [2.93, 4.81, 26.29], [0.95, 0.94, 26.47], [2.86, 2.62, 26.9], [1.04, 5.73, 27.18], [2.82, 8.55, 28.65], [0.55, 11.57, 28.58], [2.3, 11.73, 30.27], [0.97, 9.28, 29.77], [3.55, 3.1, 28.92], [1.47, 6.08, 29.6], [3.6, 4.93, 30.13], [1.46, 14.18, 30.6], [6.59, 13.34, 7.67], [4.72, 9.99, 7.28], [6.6, 8.41, 7.93], [4.71, 11.96, 8.34], [6.6, 4.34, 8.95], [4.65, 0.81, 7.58], [6.57, 2.14, 8.91], [4.71, 5.57, 8.93], [6.6, 8.68, 10.36], [4.71, 11.87, 10.58], [6.59, 13.53, 11.07], [4.72, 9.68, 11.21], [6.6, 2.49, 11.18], [4.71, 6.26, 11.27], [6.59, 4.63, 11.97], [4.71, 1.43, 11.97], [6.6, 13.01, 13.47], [4.71, 9.78, 13.47], [6.6, 8.12, 14.08], [4.71, 11.93, 14.22], [6.6, 4.72, 14.23], [4.71, 0.92, 14.37], [6.6, 2.57, 14.98], [4.71, 5.81, 14.98], [6.6, 8.61, 16.49], [4.71, 11.84, 16.49], [6.6, 13.5, 17.11], [4.71, 9.69, 17.24], [6.6, 2.48, 17.25], [4.71, 6.29, 17.39], [6.6, 4.64, 18.0], [4.71, 1.4, 18.0], [6.6, 13.01, 19.51], [4.71, 9.78, 19.52], [6.6, 8.12, 20.13], [4.71, 11.93, 20.26], [6.6, 4.72, 20.27], [4.71, 0.92, 20.41], [6.6, 2.57, 21.02], [4.71, 5.81, 21.03], [6.6, 8.61, 22.53], [4.71, 11.84, 22.54], [6.6, 13.5, 23.15], [4.71, 9.69, 23.28], [6.6, 2.48, 23.29], [4.71, 6.29, 23.43], [6.6, 4.64, 24.04], [4.71, 1.4, 24.05], [6.56, 13.0, 25.58], [4.69, 9.72, 25.54], [6.63, 8.12, 26.11], [4.66, 11.88, 26.23], [6.63, 4.8, 26.32], [4.71, 0.91, 26.44], [6.62, 2.63, 27.01], [4.77, 6.03, 26.93], [6.55, 8.61, 28.54], [4.27, 11.99, 28.52], [6.22, 13.44, 29.34], [4.7, 9.84, 28.67], [6.59, 2.73, 29.24], [5.64, 6.21, 29.32], [0.7, 3.61, 30.43], [4.85, 1.59, 29.88], [1.17, 3.81, 50.33], [3.11, 0.89, 49.59], [1.97, 14.09, 49.24], [3.67, 2.01, 48.65], [3.06, 3.42, 48.41], [5.06, 1.73, 47.95], [1.25, 0.42, 47.93], [6.81, 3.58, 47.25], [5.96, 2.33, 46.71], [0.29, 4.73, 46.74], [6.93, 1.16, 46.19], [1.19, 4.15, 45.53], [4.94, 2.79, 45.55], [3.07, 1.08, 44.86], [2.13, 4.68, 44.33], [4.02, 2.28, 44.33], [3.08, 3.48, 43.8], [4.95, 1.75, 43.12], [1.19, 0.4, 43.12], [6.84, 3.48, 42.46], [5.9, 2.28, 41.93], [0.25, 14.29, 41.93], [6.84, 1.08, 41.4], [1.19, 4.15, 40.72], [4.96, 2.81, 40.72], [3.07, 1.08, 40.06], [2.13, 4.68, 39.52], [4.02, 2.28, 39.52], [3.08, 3.48, 39.0], [4.95, 1.75, 38.32], [1.19, 0.4, 38.32], [6.84, 3.48, 37.66], [5.9, 2.28, 37.12], [0.25, 14.29, 37.12], [6.84, 1.08, 36.58], [1.16, 4.15, 35.89], [4.93, 2.91, 36.01], [3.04, 1.06, 35.64], [2.08, 4.52, 34.61], [3.96, 2.19, 34.95], [3.05, 3.29, 34.23], [4.93, 1.42, 33.91], [1.41, 0.6, 33.63], [6.35, 3.4, 32.89], [5.69, 1.95, 32.6], [0.5, 14.35, 32.48], [6.86, 0.97, 32.13], [4.5, 1.91, 31.48], [1.17, 8.61, 50.33], [3.11, 5.7, 49.59], [1.97, 4.48, 49.24], [3.67, 6.81, 48.65], [3.06, 8.22, 48.41], [5.06, 6.53, 47.95], [1.25, 5.23, 47.93], [6.81, 8.38, 47.25], [5.96, 7.14, 46.71], [0.29, 9.54, 46.74], [6.93, 5.97, 46.19], [1.19, 8.96, 45.53], [4.94, 7.6, 45.55], [3.07, 5.88, 44.86], [2.13, 9.48, 44.33], [4.02, 7.08, 44.33], [3.08, 8.28, 43.8], [4.95, 6.55, 43.12], [1.19, 5.21, 43.12], [6.84, 8.29, 42.46], [5.9, 7.08, 41.93], [0.25, 4.68, 41.93], [6.84, 5.88, 41.4], [1.19, 8.96, 40.72], [4.96, 7.61, 40.72], [3.07, 5.88, 40.06], [2.13, 9.48, 39.52], [4.02, 7.08, 39.52], [3.08, 8.28, 39.0], [4.95, 6.55, 38.32], [1.19, 5.21, 38.32], [6.84, 8.29, 37.66], [5.9, 7.08, 37.12], [0.25, 4.68, 37.12], [6.86, 5.89, 36.6], [1.16, 9.09, 35.84], [4.9, 7.5, 35.92], [3.01, 5.79, 34.98], [2.11, 9.52, 34.59], [3.98, 7.05, 34.66], [3.03, 8.26, 34.2], [4.95, 6.69, 33.43], [1.12, 4.73, 33.33], [6.95, 8.28, 32.69], [5.93, 7.12, 32.24], [7.48, 4.39, 32.28], [6.8, 5.79, 31.9], [5.16, 7.47, 30.86], [1.17, 13.42, 50.33], [3.11, 10.5, 49.59], [1.97, 9.29, 49.24], [3.67, 11.62, 48.65], [3.06, 13.03, 48.41], [5.06, 11.34, 47.95], [1.25, 10.03, 47.93], [6.81, 13.19, 47.25], [5.96, 11.94, 46.71], [0.29, 14.34, 46.74], [6.93, 10.77, 46.19], [1.19, 13.76, 45.53], [4.94, 12.4, 45.55], [3.07, 10.69, 44.86], [2.13, 14.29, 44.33], [4.02, 11.89, 44.33], [3.08, 13.09, 43.8], [4.95, 11.36, 43.12], [1.19, 10.01, 43.12], [6.84, 13.09, 42.46], [5.9, 11.89, 41.93], [0.25, 9.48, 41.93], [6.84, 10.69, 41.4], [1.19, 13.76, 40.72], [4.96, 12.42, 40.72], [3.07, 10.69, 40.06], [2.13, 14.29, 39.52], [4.02, 11.89, 39.52], [3.08, 13.09, 39.0], [4.95, 11.36, 38.32], [1.19, 10.01, 38.32], [6.84, 13.09, 37.66], [5.9, 11.89, 37.12], [0.25, 9.48, 37.12], [6.83, 10.68, 36.62], [1.14, 13.7, 35.92], [4.97, 12.4, 35.91], [3.12, 10.71, 35.04], [2.19, 14.33, 34.87], [4.07, 11.96, 34.65], [3.12, 13.19, 34.24], [5.03, 11.67, 33.4], [1.3, 9.95, 33.27], [7.39, 12.97, 33.05], [6.21, 12.07, 32.37], [0.34, 9.47, 32.0], [6.84, 10.73, 31.78], [5.6, 12.93, 31.14]], "largest_force_eV_per_A": 0.036}, "notes_on_the_results": {"warnings": ["Alone, the slab of CuSbS₂ has states deep in its gap, as a face that isn't fully reconstructed does. Its bare levels, the dipole and the work may therefore be far from a real surface's, and so may the line-up where the crystals hardly bond.", "Alone, the slab of SiO₂ has states deep in its gap, as a face that isn't fully reconstructed does. Its bare levels, the dipole and the work may therefore be far from a real surface's, and so may the line-up where the crystals hardly bond.", "The joined cell has rearranged, moving an atom of Sb in CuSbS₂ by 2.1 Å, and another search could end elsewhere.", "The crystals have begun to react or mix, and the values include that. These atoms have lost at least half of their shortest bonds to their own crystal, and are bonded to the other: 1 S of CuSbS₂ (from Cu to Si).", "Alone, the slab of SiO₂ has rearranged, moving an atom of O by 2.2 Å. Its bare levels are that slab's, and the work is measured against it.", "The joined cell is the search's own, and wasn't started again from the lower bare film, so it may not be the lowest. A lower one would have a higher work, and could have another line-up and dipole.", "The comparison with measurements had each search's own bare slabs and joined cell, so it doesn't test a work that is found this way."], "why_null": "Values of valence_offset_eV, conduction_offset_eV, work_of_separation_J_per_m2, interface_dipole_eV and alignment that aren't known to be sound are left out."}, "run_times": ["structure search with the learned potential PET-MAD and D3 (272 atoms): 803 s on 16 vCPUs (AMD EPYC).", "r²SCAN+rVV10 potentials and edges of a bulk crystal in our DFT code, 2 runs (6 to 16 atoms): 6 to 7 s each on 16 vCPUs (AMD EPYC).", "HSE06 band edges of a bulk crystal in our DFT code, 2 runs (6 to 16 atoms): 8 to 11 s each on 16 vCPUs (AMD EPYC).", "r²SCAN+rVV10 relaxation of a slab in our DFT code, 3 runs (128 to 272 atoms): 303 to 1,811 s each on 16 vCPUs (Intel Xeon).", "r²SCAN+rVV10 single point of a slab in our DFT code (272 atoms): 621 s on 60 vCPUs (Intel Xeon).", "r²SCAN+rVV10 single point of a slab in our DFT code, 2 runs (128 to 144 atoms): 148 to 252 s each on 16 vCPUs (Intel Xeon).", "r²SCAN+rVV10 single point of a slab in our DFT code, with no result as it stopped with an error, 2 runs: 460 to 489 s each on 16 vCPUs (Intel Xeon).", "r²SCAN+rVV10 relaxation of the film that starts from the table's slab in our DFT code (144 atoms): 277 s on 16 vCPUs (Intel Xeon).", "r²SCAN+rVV10 single point of the film that starts from the table's slab in our DFT code (144 atoms): 191 s on 16 vCPUs (Intel Xeon).", "HSE06 band edges of CuSbS₂, at listed points and over the zone, in our DFT code (16 atoms): 25 s on 16 vCPUs (AMD EPYC).", "HSE06 band edges of SiO₂, at listed points and over the zone, in our DFT code (6 atoms): 9 s on 16 vCPUs (AMD EPYC)."]}